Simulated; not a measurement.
{"formula": "YCoSi2", "space_group": "P2_1/m", "property": "magnetic ground state among collinear orders", "method": {"name": "r²SCAN", "program": "dft", "known_error": "On metals of V to Ni other than oxides and halides in our tests, it told rightly whether a magnet has a net moment or is an antiferromagnet in 82 of 96, made strong magnets' net moments 14% too large on average, and gave moments to 13 of 22 that have no magnetic order. Its competing phases and elements may have used any of our builds. Put on one zero, their energies agreed within 0.13 meV per atom in nine of ten, but about one magnetic run in fifty ended in another state."}, "notes": ["The moments are spins alone, and a site's is that within a sphere whose radius is about 0.4 of its atom's shortest bond.", "The polarisation is averaged over about 0.1 eV.", "Moments that are too large can reverse the polarisation's sign, as they do in iron.", "In our tests r²SCAN made most magnetic metals' net moments too large, a few by over half. A weak moment can be several times too large, and even a large one may not be real."], "caution": "Some of these results are doubtful; see the notes after them.", "values": {"magnetic_order": "ferromagnetic", "kind_of_order_is_decided_in_this_method": true, "net_moment_μB_per_formula_unit": 0.62, "magnetisation_T": 0.11, "site_moments_μB": {"Co": 0.6}, "spin_polarisation_at_fermi_level_percent": 32, "list_of_orders": [{"order": "parallel spins", "energy_meV_per_magnetic_atom": 0}, {"order": "spins opposed in none of the Co–Co pairs at 3.04 Å, none at 3.85 Å and half at 6.27 Å", "energy_meV_per_magnetic_atom": 8.5}, {"order": "spins opposed in none of the Co–Co pairs at 3.04 Å, half at 3.85 Å and half at 6.27 Å", "energy_meV_per_magnetic_atom": 13.0}, {"order": "spins opposed in none of the Co–Co pairs at 3.04 Å, all at 3.85 Å and all at 6.27 Å", "energy_meV_per_magnetic_atom": 24}, {"order": "spins opposed in all of the Co–Co pairs at 3.04 Å, all at 3.85 Å and all at 6.27 Å (0.2 μB on Co)", "energy_meV_per_magnetic_atom": 45}]}, "structure": {"cell": {"a": 4.218, "b": 3.953, "c": 7.949, "beta": 103.17}, "sites": [["Y", "2e", 0.1011, 0.25, 0.2053], ["Co", "2e", 0.3778, 0.25, 0.6163], ["Si", "2e", 0.4563, 0.25, 0.907], ["Si", "2e", 0.8224, 0.25, 0.5067]], "relaxed_in": "r²SCAN", "starting_structure": "a guess, made by putting other elements into another crystal's structure, and relaxing or resizing it with learned potentials"}, "ground_state": {"method": "r²SCAN", "program": "dft", "energy_above_hull_meV_per_atom": 0}, "notes_on_the_results": {"notes": ["By their coarse meshes of k-points, the list's energies can be several meV off.", "This is the lowest state found from 12 collinear starts. The list's distances and energies, per Co, are from rougher runs with fewer k-points, on the structure relaxed from parallel spins. With the two compared states relaxed and with the full k-points, the best other state lies 9.9 meV per Co higher. The list leaves out further states, from +29 up."]}}